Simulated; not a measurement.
{"formula": "CdPtCl6", "space_group": "P-31c", "property": "effective masses", "method": {"name": "r²SCAN+rVV10 without spin–orbit coupling or phonons, as the bare bands' conductivity masses, averaged over each edge's carriers at 300 K", "program": "The DFT code and BoltzTraP2 26.3.1"}, "notes": ["A carrier's mass is the harmonic mean over directions.", "The distance to the next band is the least at one k-point, among the states within 0.1 eV of the edge.", "Coordinates of k are in the reciprocal axes of the conventional cell.", "The remaining notes are on the crystal's structure and ground state.", "In our tests on compounds of Rh, Ir, Pd, Pt or Au with oxygen or a halogen, the gap in r²SCAN+rVV10 was typically 30 to 50% narrower than HSE06's, which may itself be too wide."], "caution": "Some of these results are doubtful; see the notes after them.", "structure": {"cell": {"a": 6.354, "c": 11.331}, "sites": [["Cd", "2a", 0, 0, 0.25], ["Pt", "2c", "1/3", "2/3", 0.25], ["Cl", "12i", 0.0357, 0.3687, 0.1295]], "relaxed_in": "r²SCAN+rVV10", "starting_structure": "a guess, made by putting other elements into another crystal's structure, and relaxing or resizing it with learned potentials"}, "values": {"electron_mass_mₑ": 5.3, "electron_masses_by_direction_mₑ": {"in the ab plane": 8.5, "along c": 3.0}, "electron_density_of_states_mass_mₑ": 12, "effective_density_of_conduction_states_at_300_K_per_cm3": 1.1e+21, "conduction_bottom_at": "near k = (0.49, −0.23, 0.43)", "distance_to_the_next_conduction_band_eV": 0.0, "hole_mass_mₑ": 3.1, "hole_masses_by_direction_mₑ": {"in the ab plane": 3.5, "along c": 2.5}, "hole_density_of_states_mass_mₑ": 9.1, "effective_density_of_valence_states_at_300_K_per_cm3": 6.9e+20, "valence_top_at": "near k = (0.49, −0.23, 0.43)", "distance_to_the_next_valence_band_eV": 0.0}, "ground_state": {"method": "r²SCAN+rVV10", "program": "dft", "energy_above_hull_meV_per_atom": 0, "magnetic_order": "none"}, "notes_on_the_results": {"notes": ["A check of the slopes at some points suggests that the interpolation makes the electrons about 10% too heavy."], "on_the_method": {"known_error": "We have no test on bands as narrow as its electrons' and holes', whose masses depend strongly on the functional, and whose real carriers often hop as small polarons."}}, "run_times": {"this_property": ["r²SCAN+rVV10 single point with band energies, 5 runs (16 atoms, 32 k-points): from 7 s (bands at 28 k-points) to 34 s (bands at 320 k-points) on 16 vCPUs (Intel Xeon), summing to 2.0 min.", "r²SCAN+rVV10 single point with band energies (16 atoms, 32 k-points, bands at 2 k-points): 17 s on 4 vCPUs (Intel Xeon).", "BoltzTraP2, band interpolation and Boltzmann transport (16 atoms, 12 bands, 429 irreducible k-points): 8 s on 4 vCPUs (AMD EPYC).", "Together these used 34 vCPU-minutes."]}}